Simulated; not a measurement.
{"formula": "Ta4Ru2N", "space_group": "Fd-3m", "property": "plasma frequency and Fermi velocity", "method": {"name": "r²SCAN", "program": "The DFT code and BoltzTraP2 26.3.1", "known_error": "In our tests on 28 metals, its plasma frequencies missed the measured ones by 13% in the median and were mostly too high, most of all in the magnets Fe and FeSn, at 1.7 and 2.6 times the measured."}, "notes": ["BoltzTraP2 interpolated the bands from 145 irreducible k-points. The sums over the Fermi surface are at 300 K, without spin–orbit coupling. The plasma frequency is Drude's, unscreened. All electrons are taken to have one mean free path λ, which isn't calculated. Correlations that make electrons heavier are left out."], "structure": {"origin_choice": 2, "cell": {"a": 11.852}, "sites": [["Ta", "16c", 0, 0, 0], ["Ta", "48f", 0.441, 0.125, 0.125], ["Ru", "32e", 0.2161, 0.2161, 0.2161], ["N", "16d", 0.5, 0.5, 0.5]], "relaxed_in": "r²SCAN", "starting_structure": "a guess, made by putting other elements into another crystal's structure, and relaxing or resizing it with learned potentials"}, "values": {"plasma_frequency_eV": 2.04, "rms_fermi_velocity_1e5_m_per_s": 3.21, "resistivity_times_mean_free_path_1e-16_ohm_m2": 40.3}, "ground_state": {"method": "r²SCAN", "program": "dft", "energy_above_hull_meV_per_atom": 40, "magnetic_order": "none"}, "notes_on_the_results": {"notes": ["On their own k-mesh, these sums have 0.23 states per eV and atom at the Fermi level."]}, "run_times": {"this_property": ["r²SCAN single point with band energies, 7 runs (28 atoms, 5×5×5 k-mesh): from 7 s (bands at 29 k-points) to 1.8 min (bands at 320 k-points) on 16 vCPUs, summing to 5.4 min.", "BoltzTraP2, band interpolation and Boltzmann transport, 4 runs (28 atoms, 19 bands): from 4 s (16 irreducible k-points) to 6 s (56 irreducible k-points) on 4 vCPUs (AMD EPYC), summing to 19 s.", "Together these used 88 vCPU-minutes."]}}